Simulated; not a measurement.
{"material": "Pnma SrCaGe(100) on R-3c Ga₂O₃(10-11)", "family": "junctions of semiconductors and insulators", "design": {"substrate": "Ga2O3 R-3c", "film": "SrCaGe", "fit": 1}, "method": "One abrupt interface between two stoichiometric slabs in vacuum, at 0 K, with the film strained to the substrate. Each crystal was relaxed beforehand in r²SCAN+rVV10 in VASP. The learned potential PET-MAD ranked its faces and endings, and with D3 chose the arrangement, and but for a ferromagnet set the film's thinning and inner displacements and each slab's far face, which DFT holds as they are. r²SCAN+rVV10 in our DFT code (PAW, 480 eV, dipole correction) relaxed up to 6 Å on each side of the interface, and the same atoms of each slab alone, for up to three pairs of endings. The values are those of the pair with the highest work of separation less what its two cuts cost in the potential. Band edges are those of the unstrained bulk crystals in HSE06, plus any spin–orbit shift from r²SCAN in VASP, lined up by the atoms' potentials in each slab's middle, and followed to the interface along any field there.", "check_against_measurements": {"summary": "The valence offsets were compared with published measurements on 103 pairs, whatever face was measured, and the conduction offsets on 40, many of them derived from measured gaps. They were 0.91 and 0.93 eV off (root mean square). Half of the valence offsets were within 0.38 eV, but 19 missed by over 1 eV, and the worst by 3.9 eV. Sorted afterwards, those with a face that is said to be made neutral by a partly filled plane, or with a warning of a field, did no better than predicting no change, and those with a gap of over 6 eV were about 1.2 eV off. The work and the dipole are unchecked. About a fifth of the library was added after this comparison: most of its magnets, ordered alloys and semimetals, every crystal of over 24 atoms, and those with Pr, Nd or a noble gas.", "properties": {"valence offset": {"bar": "missed, with a mean error in a change of 0.92 eV, against a bar of 0.35 and 1.76 for predicting no change", "least_change_taken_as_resolved": "0.95 eV"}, "conduction offset": {"bar": "missed, with a mean error in a change of 0.70 eV, against a bar of 0.35 and 1.42 for predicting no change", "least_change_taken_as_resolved": "0.95 eV"}}}, "known_limit": "Our DFT code often warns that a k-mesh, which is shifted off Γ, lacks the crystal's symmetry. For 107 bulk crystals with that warning, the HSE06 gaps were within 0.1 eV of VASP's. Its effect on the slabs is untested.", "warnings": ["Nothing tests whether the two crystals would react, or whether this interface could be grown. Other faces, endings or oxygen contents can give very different values."], "substrate": {"formula": "Ga2O3", "space_group": "R-3c", "lattice_lengths_A": [4.985, 4.985, 13.421], "face": "(10-11)", "cells_in_the_ending": 1, "outer_planes_before_relaxing": "O, Ga at 0.4 Å, O at 0.8 Å, Ga at 1.2 Å", "hse06_gap_eV": 4.63, "spin_orbit_coupling_included": true, "bare_ionisation_energy_eV": 9.12, "bare_electron_affinity_eV": 4.48}, "film": {"formula": "SrCaGe", "space_group": "Pnma", "lattice_lengths_A": [8.089, 4.923, 9.116], "face": "(100)", "cells_in_the_ending": 1, "outer_planes_before_relaxing": "Sr, Ca at 1.0 Å, Ge₂ at 1.8 Å, Ca at 2.7 Å", "hse06_gap_eV": 0.86, "spin_orbit_coupling_included": true, "bare_ionisation_energy_eV": 2.65, "bare_electron_affinity_eV": 1.79}, "fit": "1 cell of SrCaGe(100) on 2 of Ga₂O₃(10-11), with [010] along [1-210], in 46.9 Å² and 126 atoms; the film is strained by +3.1% and +1.3% in the plane and −1.2% along its normal", "values": {"valence_offset_eV": 3.92, "conduction_offset_eV": 0.14, "work_of_separation_J_per_m2": 2.32, "shortest_distance_across_A": 2.17, "interface_dipole_eV": -2.55, "alignment": "between types I and II, as the two conduction edges are nearly level"}, "standard_errors": {}, "definitions": {"valence_offset_eV": "The film's valence edge less the substrate's.", "conduction_offset_eV": "The film's conduction edge less the substrate's.", "work_of_separation_J_per_m2": "The energy to part the interface into two relaxed slabs, with the film still strained.", "shortest_distance_across_A": "The shortest distance between an atom of the substrate and one of the film.", "interface_dipole_eV": "How far joining raises the film's levels against the substrate's, from where a common vacuum level puts them."}, "search": ["the learned potential PET-MAD, with D3's dispersion, relaxed 32 placings, and has a work of separation of 2.39 J/m² for this one", "Ga₂O₃ ends, before relaxing and in one cell of its face, in O, Ga at 0.4 Å, O at 0.8 Å, Ga at 1.2 Å", "SrCaGe ends, before relaxing and in one cell of its face, in Sr, Ca at 1.0 Å, Ge₂ at 1.8 Å, Ca at 2.7 Å"], "other_endings": [], "bonding": "shortest distance across 2.17 Å (Ca–O, the film's atom first); contacts within 1.17 times their covalent radii and 0.7 Å of both atoms' shortest: Ca–O 6.4 per nm² at 2.17–2.59 Å, Sr–O 8.5 per nm² at 2.31–2.77 Å, Ge–Ga 4.3 per nm² at 2.49–2.63 Å", "structure": {"cell_A": [[4.985, 0.0, 0.0], [0.0, 9.399, 0.0], [0.0, 0.0, 56.0]], "symbols": "O Ga O Ga O O Ga O Ga O O Ga O Ga O O Ga O Ga O O Ga O Ga O O Ga O Ga O O Ga O Ga O O Ga O Ga O O Ga O Ga O O Ga O Ga O O Ga O Ga O O Ga O Ga O O Ga O Ga O O Ga O Ga O O Ga O Ga O O Ga O Ga O O Ga O Ga O O Ga O Ga O Sr Ca Ge Ge Ca Sr Sr Ca Ge Ge Ca Sr Sr Ca Ge Ge Ca Sr Sr Ca Ge Ge Ca Sr Sr Ca Ge Ge Ca Sr Sr Ca Ge Ge Ca Sr", "substrate_atoms": 90, "positions_from_the_learned_potential_A": [[1.04, 4.53, 7.07], [2.55, 3.93, 7.81], [3.79, 2.56, 7.92], [2.79, 0.97, 8.27], [0.96, 0.72, 8.56], [1.71, 3.15, 9.37], [0.03, 2.32, 9.47], [3.58, 0.95, 10.04], [2.49, 4.29, 10.62], [4.25, 3.58, 10.81], [0.78, 1.32, 11.28], [2.5, 0.6, 11.64], [1.49, 3.94, 12.16], [0.0, 2.58, 12.53], [3.25, 1.84, 12.9], [4.23, 4.33, 13.34], [2.49, 3.58, 13.72], [0.98, 2.24, 14.15], [2.49, 0.89, 14.58], [4.23, 0.15, 14.96], [3.25, 2.64, 15.4], [0.0, 1.89, 15.77], [1.51, 0.55, 16.21], [2.49, 3.9, 16.64], [0.76, 3.16, 17.02], [4.23, 0.95, 17.45], [2.49, 0.21, 17.83], [3.47, 3.56, 18.26], [0.0, 2.22, 18.69], [1.74, 1.47, 19.07], [0.76, 3.96, 19.51], [2.49, 3.22, 19.85], [3.99, 1.88, 20.31], [2.46, 0.52, 20.7], [3.24, 4.49, 21.14], [1.71, 2.21, 21.54], [4.95, 1.51, 21.92], [3.52, 0.14, 22.28], [2.5, 3.45, 22.73], [4.19, 2.79, 23.13], [0.8, 0.37, 23.73], [0.13, 4.48, 23.9], [1.36, 2.99, 24.22], [0.26, 1.59, 25.05], [3.32, 1.18, 25.07], [3.53, 9.23, 7.07], [0.05, 8.63, 7.81], [1.29, 7.26, 7.92], [0.3, 5.67, 8.27], [3.45, 5.42, 8.56], [4.2, 7.85, 9.37], [2.52, 7.02, 9.47], [1.09, 5.65, 10.04], [4.98, 8.99, 10.62], [1.75, 8.27, 10.81], [3.27, 6.02, 11.28], [0.01, 5.3, 11.64], [3.98, 8.64, 12.16], [2.49, 7.28, 12.53], [0.76, 6.54, 12.9], [1.74, 9.03, 13.34], [0.0, 8.28, 13.72], [3.47, 6.94, 14.15], [0.0, 5.59, 14.58], [1.74, 4.85, 14.96], [0.76, 7.34, 15.4], [2.49, 6.59, 15.77], [4.01, 5.25, 16.21], [0.0, 8.6, 16.64], [3.25, 7.86, 17.02], [1.74, 5.65, 17.45], [0.0, 4.91, 17.83], [0.98, 8.26, 18.26], [2.49, 6.92, 18.69], [4.23, 6.17, 19.07], [3.25, 8.66, 19.51], [0.01, 7.95, 19.88], [1.49, 6.59, 20.33], [4.96, 5.23, 20.71], [0.78, 9.13, 21.18], [4.19, 6.91, 21.69], [2.43, 6.24, 21.95], [1.04, 4.87, 22.32], [4.96, 8.12, 22.95], [1.67, 7.32, 23.35], [3.31, 5.08, 23.96], [2.61, 9.32, 23.85], [3.79, 7.97, 24.57], [2.51, 6.47, 25.06], [0.88, 5.34, 25.38], [0.54, 7.3, 48.93], [0.54, 1.73, 48.25], [3.04, 9.14, 47.71], [0.55, 4.52, 47.16], [3.04, 6.03, 46.57], [3.04, 2.51, 45.61], [0.55, 8.49, 45.24], [0.55, 4.83, 44.17], [3.04, 6.52, 43.54], [0.55, 1.82, 43.31], [3.04, 0.15, 42.61], [3.04, 3.83, 41.59], [0.55, 7.22, 41.26], [0.54, 1.5, 40.24], [3.04, 9.23, 39.54], [0.55, 4.53, 39.32], [3.04, 6.2, 38.62], [3.04, 2.52, 37.6], [0.55, 8.52, 37.27], [0.55, 4.85, 36.25], [3.04, 6.52, 35.55], [0.55, 1.82, 35.32], [3.04, 0.15, 34.63], [3.04, 3.83, 33.61], [0.55, 7.22, 33.27], [0.54, 1.5, 32.25], [3.04, 9.23, 31.55], [0.55, 4.53, 31.33], [3.04, 6.14, 30.59], [3.04, 2.63, 29.63], [0.66, 8.51, 29.38], [0.46, 5.2, 27.57], [2.93, 6.58, 27.73], [0.57, 1.84, 27.57], [3.43, 9.21, 26.75], [2.81, 3.42, 25.95]], "relaxed_positions_A": [[1.04, 4.53, 7.07], [2.55, 3.93, 7.81], [3.79, 2.56, 7.92], [2.79, 0.97, 8.27], [0.96, 0.72, 8.56], [1.71, 3.15, 9.37], [0.03, 2.32, 9.47], [3.58, 0.95, 10.04], [2.49, 4.29, 10.62], [4.25, 3.58, 10.81], [0.78, 1.32, 11.28], [2.5, 0.6, 11.64], [1.49, 3.94, 12.16], [0.0, 2.58, 12.53], [3.25, 1.84, 12.9], [4.23, 4.33, 13.34], [2.49, 3.58, 13.72], [0.98, 2.24, 14.15], [2.49, 0.89, 14.58], [4.23, 0.15, 14.96], [3.25, 2.64, 15.4], [0.0, 1.89, 15.77], [1.51, 0.55, 16.21], [2.49, 3.9, 16.64], [0.76, 3.16, 17.02], [4.23, 0.95, 17.45], [2.49, 0.21, 17.83], [3.47, 3.56, 18.26], [0.0, 2.22, 18.69], [1.74, 1.47, 19.07], [0.76, 3.96, 19.51], [2.49, 3.22, 19.87], [4.0, 1.88, 20.3], [2.47, 0.53, 20.71], [3.23, 4.5, 21.12], [1.71, 2.22, 21.52], [4.96, 1.51, 21.94], [3.52, 0.16, 22.27], [2.49, 3.46, 22.74], [4.19, 2.81, 23.09], [0.81, 0.39, 23.69], [0.12, 4.46, 23.9], [1.37, 2.98, 24.21], [0.3, 1.56, 25.09], [3.35, 1.18, 25.06], [3.53, 9.23, 7.07], [0.05, 8.63, 7.81], [1.29, 7.26, 7.92], [0.3, 5.67, 8.27], [3.45, 5.42, 8.56], [4.2, 7.85, 9.37], [2.52, 7.02, 9.47], [1.09, 5.65, 10.04], [4.98, 8.99, 10.62], [1.75, 8.27, 10.81], [3.27, 6.02, 11.28], [0.01, 5.3, 11.64], [3.98, 8.64, 12.16], [2.49, 7.28, 12.53], [0.76, 6.54, 12.9], [1.74, 9.03, 13.34], [0.0, 8.28, 13.72], [3.47, 6.94, 14.15], [0.0, 5.59, 14.58], [1.74, 4.85, 14.96], [0.76, 7.34, 15.4], [2.49, 6.59, 15.77], [4.01, 5.25, 16.21], [0.0, 8.6, 16.64], [3.25, 7.86, 17.02], [1.74, 5.65, 17.45], [0.0, 4.91, 17.83], [0.98, 8.26, 18.26], [2.49, 6.92, 18.69], [4.23, 6.17, 19.07], [3.25, 8.66, 19.51], [0.01, 7.95, 19.91], [1.49, 6.59, 20.33], [4.96, 5.23, 20.73], [0.78, 9.15, 21.16], [4.19, 6.93, 21.66], [2.44, 6.24, 21.97], [1.03, 4.87, 22.31], [4.96, 8.1, 22.99], [1.66, 7.33, 23.35], [3.3, 5.1, 23.9], [2.62, 9.34, 23.85], [3.79, 7.98, 24.54], [2.5, 6.46, 25.09], [0.87, 5.31, 25.39], [0.52, 7.28, 48.92], [0.52, 1.7, 48.24], [3.01, 9.12, 47.7], [0.53, 4.49, 47.15], [3.02, 6.0, 46.56], [3.02, 2.48, 45.6], [0.52, 8.47, 45.22], [0.53, 4.81, 44.15], [3.02, 6.49, 43.52], [0.52, 1.79, 43.3], [3.02, 0.12, 42.6], [3.02, 3.8, 41.58], [0.52, 7.19, 41.25], [0.52, 1.47, 40.23], [3.02, 9.2, 39.53], [0.52, 4.5, 39.31], [3.01, 6.17, 38.61], [3.01, 2.49, 37.59], [0.52, 8.5, 37.26], [0.52, 4.82, 36.23], [3.02, 6.49, 35.53], [0.52, 1.79, 35.31], [3.02, 0.12, 34.61], [3.02, 3.8, 33.59], [0.52, 7.19, 33.26], [0.52, 1.47, 32.24], [3.02, 9.2, 31.54], [0.52, 4.5, 31.32], [3.02, 6.13, 30.56], [3.03, 2.62, 29.66], [0.63, 8.5, 29.37], [0.45, 5.14, 27.61], [2.93, 6.55, 27.68], [0.58, 1.82, 27.56], [3.34, 9.23, 26.77], [2.81, 3.42, 25.96]], "largest_force_eV_per_A": 0.053}, "run_times": ["structure search with the learned potential PET-MAD and D3 (126 atoms): 457 s on 16 vCPUs (AMD EPYC).", "r²SCAN+rVV10 potentials and edges of a bulk crystal in our DFT code, 2 runs (10 to 12 atoms): 5 to 16 s each on 16 vCPUs (AMD EPYC).", "HSE06 band edges of a bulk crystal in our DFT code, 2 runs (10 to 12 atoms): 7 to 9 s each on 16 vCPUs (AMD EPYC).", "r²SCAN+rVV10 relaxation of a slab in our DFT code, 3 runs (36 to 126 atoms): 45 to 652 s each on 16 vCPUs (AMD EPYC, Intel Xeon).", "r²SCAN+rVV10 single point of a slab in our DFT code, 3 runs (36 to 126 atoms): 14 to 116 s each on 16 vCPUs (AMD EPYC, Intel Xeon)."]}